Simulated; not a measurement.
{"formula": "FrPaBr6", "space_group": "R-3m", "property": "effective masses", "method": {"name": "r²SCAN+rVV10 without spin–orbit coupling or phonons, as the bare bands' conductivity masses, averaged over each edge's carriers at 300 K", "program": "The DFT code and BoltzTraP2 26.3.1"}, "notes": ["A carrier's mass is the harmonic mean over directions.", "The distance to the next band is the least at one k-point, among the states within 0.1 eV of the edge.", "A density-of-states mass gives the effective density of states at 300 K, and can lie under the conductivity mass where a band isn't parabolic.", "Spin–orbit coupling splits a degenerate valence top, and can make the holes' density-of-states mass lighter.", "Values are capped at 50 mₑ. A heavier mass is only rough, and the interpolation's noise can make it far too light.", "In reality an actinide's 5f bands are much changed by spin–orbit coupling and by correlation, which are left out, so the figures for any edge that is made of them are only a rough guide.", "Coordinates of k are in the reciprocal axes of the conventional cell.", "The remaining notes are on the crystal's structure and ground state.", "Nearly all the compounds of Fr from which the hull is built are copies of like elements' compounds, so a missing competing phase is likelier than usual.", "Few compounds of Pa have been made, so a missing competing phase is likelier than usual.", "Where empty 5f levels set the gap, that in r²SCAN+rVV10 can be far narrower than a hybrid functional's, and we haven't tested it against measurement.", "With spin–orbit coupling a gap in r²SCAN+rVV10 is usually too narrow, so it needn't be nearer the real one than the gap without."], "caution": "Some of these results are doubtful; see the notes after them.", "values": {"electron_mass_mₑ": "over 50", "electron_masses_by_direction_mₑ": {"in the ab plane": "over 50", "along c": "over 50"}, "electron_density_of_states_mass_mₑ": 31, "effective_density_of_conduction_states_at_300_K_per_cm3": 4.3e+21, "conduction_bottom_at": "zone-boundary point k = (0, 0, 1.5)", "distance_to_the_next_conduction_band_eV": 0.23, "hole_mass_mₑ": 2.2, "hole_masses_by_direction_mₑ": {"in the ab plane": 2.3, "along c": 1.9}, "hole_density_of_states_mass_mₑ": 5.5, "effective_density_of_valence_states_at_300_K_per_cm3": 3.2e+20, "valence_top_at": "zone-boundary point k = (0, 0, 1.5)", "distance_to_the_next_valence_band_eV": 0.0}, "structure": {"cell": {"a": 7.473, "c": 20.39}, "sites": [["Fr", "3a", 0, 0, 0], ["Pa", "3b", 0, 0, 0.5], ["Br", "18h", 0.1701, 0.8299, 0.4231]], "relaxed_in": "r²SCAN+rVV10", "starting_structure": "a guess, made by putting other elements into another crystal's structure, with its cell estimated from like compounds, by learned potentials and a fit to DFT's volumes"}, "ground_state": {"method": "r²SCAN+rVV10", "program": "dft", "energy_above_hull_meV_per_atom": 0, "magnetic_order": "none"}, "notes_on_the_results": {"notes": ["Electrons, whose edge lies at the zone-boundary point k = (0, 0, 1.5): 1500 mₑ in the ab plane and 2800 along c, with a harmonic mean of 1800. Their density-of-states mass, with all bands and valleys, is 30.9 mₑ. At the edge's own wavevector, the next band lies 0.26 eV higher. Among the states within 0.1 eV of the edge, that vertical distance falls to about 0.23 eV.", "Two bands meet at the valence top, to within 5 meV."], "on_the_method": {"known_error": "We have no test on bands as narrow as its electrons', whose masses depend strongly on the functional, and whose real carriers often hop as small polarons."}}, "run_times": {"this_property": ["r²SCAN+rVV10 single point with band energies, 2 runs (8 atoms, 3×3×3 k-mesh): 36 s (bands at 1 k-point) and 40 s (bands at 28 k-points) on 4 vCPUs (Intel Xeon).", "r²SCAN+rVV10 single point with band energies, 4 runs (8 atoms, 3×3×3 k-mesh): from 19 s (bands at 152 k-points) to 40 s (bands at 320 k-points) on 16 vCPUs (Intel Xeon), summing to 1.9 min.", "BoltzTraP2, band interpolation and Boltzmann transport (8 atoms, 7 bands, 314 irreducible k-points): 5 s on 4 vCPUs (AMD EPYC).", "Together these used 35 vCPU-minutes."]}}